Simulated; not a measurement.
{"material": "Fd-3m Ge(111) on P6₃mc InN(10-10)", "family": "junctions of semiconductors and insulators", "design": {"substrate": "InN", "film": "Ge", "fit": 1}, "method": "One abrupt interface between two stoichiometric slabs in vacuum, at 0 K, with the film strained to the substrate. Indices are on the axes of each space group's standard setting. Each crystal was relaxed beforehand in r²SCAN+rVV10 in VASP. The learned potential PET-MAD ranked its faces and endings, and with D3 chose the arrangement, and but for magnetic metals and some other magnets set the film's thinning and inner displacements and each slab's far face, which DFT holds as they are. r²SCAN+rVV10 in our DFT code (PAW, 480 eV, dipole correction) relaxed up to 6 Å on each side of the interface, and the same atoms of each slab alone, for up to three pairs of endings. The values are those of the pair with the highest work of separation less the cost of its two cuts, which is the potential's less what the bare slabs gain in DFT. Band edges are those of the unstrained bulk crystals in HSE06, plus any spin–orbit shift from r²SCAN in VASP, lined up by the atoms' potentials in each slab's middle, and followed to the interface along any field there.", "check_against_measurements": {"summary": "The valence offsets were compared with published measurements on 103 pairs, whatever face was measured, and the conduction offsets on 40, many of them derived from measured gaps. They were 0.91 and 0.93 eV off (root mean square). Half of the valence offsets were within 0.38 eV, but 19 missed by over 1 eV, and the worst by 3.9 eV. Sorted afterwards, those with a face that is said to be made neutral by a partly filled plane, or with a warning of a field, did no better than predicting no change, and those with a gap of over 6 eV were about 1.2 eV off. The work and the dipole are unchecked. About a fifth of the library was added after this comparison: most of its magnets, ordered alloys and semimetals, every crystal of over 24 atoms, and those with Pr, Nd or a noble gas.", "properties": {"valence offset": {"bar": "missed, with a mean error in a change of 0.92 eV, against a bar of 0.35 and 1.76 for predicting no change", "least_change_taken_as_resolved": "0.95 eV"}, "conduction offset": {"bar": "missed, with a mean error in a change of 0.70 eV, against a bar of 0.35 and 1.42 for predicting no change", "least_change_taken_as_resolved": "0.95 eV"}}}, "known_limit": "Our DFT code often warns that a k-mesh, which is shifted off Γ, lacks the crystal's symmetry. For 107 bulk crystals with that warning, the HSE06 gaps were within 0.1 eV of VASP's. Its effect on the slabs is untested.", "warnings": ["Nothing tests how far the two crystals would react in time, or whether this interface could be grown. Other faces, endings or oxygen contents can give very different values."], "caution": "Some of these results are doubtful; see the notes after them.", "substrate": {"formula": "InN", "space_group": "P6_3mc", "lattice_lengths_A": [3.54, 3.54, 5.723], "face": "(10-10)", "cells_in_the_ending": 1, "outer_planes_before_relaxing": "InN, InN at 1.0 Å", "on_the_relaxed_bare_face": "each element's outermost atom lies at a depth of 0.0 Å for N and 0.3 Å for In", "hse06_gap_eV": 0.68, "r2scan_rvv10_gap_without_spin_orbit_coupling_eV": 0.04, "spin_orbit_coupling_included": true, "bare_ionisation_energy_eV": 5.9, "bare_electron_affinity_eV": 5.21}, "film": {"formula": "Ge", "space_group": "Fd-3m", "lattice_lengths_A": [5.658, 5.658, 5.658], "face": "(111)", "cells_in_the_ending": 1, "outer_planes_before_relaxing": "Ge, Ge at 0.8 Å", "note": "The lattice lengths are the unstrained crystal's, and the bare levels the strained film's.", "hse06_gap_eV": 0.67, "r2scan_rvv10_gap_without_spin_orbit_coupling_eV": 0.44, "spin_orbit_coupling_included": true, "bare_ionisation_energy_eV": 5.32, "bare_electron_affinity_eV": 4.65}, "fit": "3 cells of Ge(111) on 2 of InN(10-10), with [11-2] along [1-21-3], in 40.5 Å² and 109 atoms; the film is strained by +2.2% and −4.6% in the plane and +0.7% along its normal", "values": {"valence_offset_eV": 1.43, "conduction_offset_eV": 1.42, "work_of_separation_J_per_m2": 2.06, "shortest_distance_across_A": 1.95, "interface_dipole_eV": 0.86, "alignment": "a broken gap (type III), with the lower conduction edge in InN and the higher valence edge in Ge"}, "standard_errors": {"valence_offset_eV": 0.2, "conduction_offset_eV": 0.2, "interface_dipole_eV": 0.2}, "definitions": {"valence_offset_eV": "The film's valence edge less the substrate's.", "conduction_offset_eV": "The film's conduction edge less the substrate's.", "work_of_separation_J_per_m2": "The energy to part the interface into two relaxed slabs, with the film still strained.", "shortest_distance_across_A": "The shortest distance between an atom of the substrate and one of the film.", "interface_dipole_eV": "How far joining raises the film's levels against the substrate's, from where a common vacuum level puts them.", "standard_errors": "Rough allowances for tied endings, a field in a slab, charge in r²SCAN's bands or a semimetal's gap on the k-mesh. They aren't statistical, and leave out the method's own error."}, "search": ["the learned potential PET-MAD, with D3's dispersion, relaxed 32 placings, and has a work of separation of 2.00 J/m² for this one", "InN ends, before relaxing and in one cell of its face, in InN, InN at 1.0 Å", "Ge ends, before relaxing and in one cell of its face, in Ge, Ge at 0.8 Å", "the far face of Ge, away from the interface, is capped with hydrogen, which the count of atoms includes"], "other_endings": [], "bonding": "shortest distance across 1.95 Å (Ge–N, the film's atom first); contacts within 1.17 times their covalent radii and 0.7 Å of both atoms' shortest: Ge–N 4.9 per nm² at 1.95–1.99 Å, Ge–In 2.5 per nm² at 2.52 Å", "structure": {"cell_A": [[3.54, 5.723, 0.0], [-3.54, 5.723, 0.0], [0.0, 0.0, 60.48]], "symbols": "In N In N In N In N In N In N In N In N In N In N In N In N In N In N In N In N In N In N In N In N In N In N In N In N In N In N In N In N In N In N In N In N Ge Ge Ge Ge Ge Ge Ge Ge Ge Ge Ge Ge Ge Ge H Ge Ge Ge Ge Ge Ge Ge Ge Ge Ge Ge Ge Ge Ge H Ge Ge Ge Ge Ge Ge Ge Ge Ge Ge Ge Ge Ge Ge H", "substrate_atoms": 64, "positions_from_the_learned_potential_A": [[-1.77, 5.55, 7.17], [1.77, 3.54, 6.89], [-0.0, 2.88, 7.82], [-0.0, 0.72, 7.9], [-0.0, 5.71, 10.0], [-0.0, 9.28, 9.93], [1.77, 2.89, 10.95], [-1.77, 6.44, 10.96], [-1.77, 5.73, 13.01], [1.77, 3.57, 13.01], [0.0, 2.87, 14.03], [0.0, 0.7, 14.03], [-0.0, 5.73, 16.07], [-0.0, 9.29, 16.07], [1.77, 2.87, 17.1], [-1.77, 6.43, 17.1], [-1.77, 5.73, 19.14], [1.77, 3.57, 19.14], [0.0, 2.87, 20.16], [0.0, 0.7, 20.16], [-0.0, 5.73, 22.21], [-0.0, 9.29, 22.21], [1.77, 2.87, 23.23], [-1.77, 6.43, 23.23], [-1.77, 5.74, 25.27], [1.77, 3.57, 25.26], [0.01, 2.87, 26.23], [-0.01, 0.7, 26.33], [0.07, 5.72, 28.37], [-0.06, 9.28, 28.27], [-1.75, 8.46, 29.31], [-1.78, 6.17, 29.43], [1.77, 5.55, 7.17], [-1.77, 3.54, 6.89], [-0.0, 8.6, 7.82], [-0.0, 6.45, 7.9], [-0.0, 11.44, 10.0], [-0.0, 3.56, 9.93], [-1.77, 2.89, 10.95], [1.77, 6.44, 10.96], [1.77, 5.73, 13.01], [-1.77, 3.57, 13.01], [0.0, 8.6, 14.03], [0.0, 6.43, 14.03], [-0.0, 0.01, 16.07], [-0.0, 3.57, 16.07], [-1.77, 2.87, 17.1], [1.77, 6.43, 17.1], [1.77, 5.73, 19.14], [-1.77, 3.57, 19.14], [0.0, 8.6, 20.16], [0.0, 6.43, 20.16], [-0.0, 0.01, 22.21], [-0.0, 3.57, 22.21], [-1.77, 2.87, 23.23], [1.77, 6.43, 23.23], [1.77, 5.74, 25.25], [-1.77, 3.58, 25.28], [-0.0, 8.58, 26.22], [0.01, 6.42, 26.34], [3.46, 5.73, 28.36], [0.08, 3.55, 28.28], [-1.77, 3.06, 29.21], [1.77, 6.6, 29.49], [-0.26, 10.72, 52.05], [-1.49, 5.0, 51.25], [-1.48, 5.0, 48.81], [-2.7, 6.9, 47.97], [-2.72, 6.91, 45.52], [-0.4, 10.72, 44.68], [-0.36, 10.72, 42.23], [-1.58, 5.0, 41.39], [-1.54, 5.0, 38.94], [-2.76, 6.91, 38.1], [-2.77, 6.95, 35.64], [-0.43, 10.75, 34.82], [-0.4, 10.77, 32.38], [-1.77, 5.24, 31.17], [-0.24, 10.72, 53.59], [-0.26, 6.9, 52.05], [2.05, 6.9, 51.25], [2.06, 6.9, 48.81], [0.84, 8.81, 47.97], [0.82, 8.82, 45.52], [-0.4, 6.91, 44.68], [-0.36, 6.91, 42.23], [1.96, 6.91, 41.39], [2.0, 6.91, 38.94], [0.78, 8.82, 38.1], [0.76, 8.82, 35.65], [-0.44, 6.88, 34.86], [-0.46, 6.88, 32.44], [1.8, 6.79, 31.43], [-0.24, 6.9, 53.59], [-0.26, 3.09, 52.05], [-1.49, 8.81, 51.25], [-1.48, 8.81, 48.81], [0.84, 5.0, 47.97], [0.82, 5.0, 45.52], [-0.4, 3.09, 44.68], [-0.36, 3.09, 42.23], [-1.58, 8.82, 41.39], [-1.54, 8.82, 38.94], [0.78, 5.0, 38.1], [0.78, 4.97, 35.64], [-0.51, 3.11, 34.73], [-0.54, 3.14, 32.23], [1.86, 3.12, 31.78], [-0.24, 3.09, 53.59]], "relaxed_positions_A": [[-1.77, 5.55, 7.17], [1.77, 3.54, 6.89], [0.0, 2.88, 7.82], [-0.0, 0.72, 7.9], [-0.0, 5.71, 10.0], [-0.0, 9.28, 9.93], [1.77, 2.89, 10.95], [-1.77, 6.44, 10.96], [-1.77, 5.73, 13.01], [1.77, 3.57, 13.01], [0.0, 2.87, 14.03], [0.0, 0.7, 14.03], [0.0, 5.73, 16.07], [0.0, 9.29, 16.07], [1.77, 2.87, 17.1], [-1.77, 6.43, 17.1], [-1.77, 5.73, 19.14], [1.77, 3.57, 19.14], [0.0, 2.87, 20.16], [0.0, 0.7, 20.16], [0.0, 5.73, 22.21], [0.0, 9.29, 22.21], [1.77, 2.87, 23.23], [-1.77, 6.43, 23.23], [-1.77, 5.74, 25.28], [1.77, 3.57, 25.25], [0.01, 2.87, 26.24], [-0.01, 0.7, 26.34], [0.07, 5.72, 28.38], [-0.07, 9.29, 28.26], [-1.75, 8.45, 29.32], [-1.78, 6.18, 29.43], [1.77, 5.55, 7.17], [-1.77, 3.54, 6.89], [0.0, 8.6, 7.82], [-0.0, 6.45, 7.9], [-0.0, 11.44, 10.0], [-0.0, 3.56, 9.93], [-1.77, 2.89, 10.95], [1.77, 6.44, 10.96], [1.77, 5.73, 13.01], [-1.77, 3.57, 13.01], [0.0, 8.6, 14.03], [0.0, 6.43, 14.03], [0.0, 0.01, 16.07], [0.0, 3.57, 16.07], [-1.77, 2.87, 17.1], [1.77, 6.43, 17.1], [1.77, 5.73, 19.14], [-1.77, 3.57, 19.14], [0.0, 8.6, 20.16], [0.0, 6.43, 20.16], [0.0, 0.01, 22.21], [0.0, 3.57, 22.21], [-1.77, 2.87, 23.23], [1.77, 6.43, 23.23], [1.77, 5.74, 25.26], [-1.77, 3.57, 25.27], [-0.0, 8.58, 26.23], [0.01, 6.42, 26.34], [3.46, 5.73, 28.38], [0.08, 3.56, 28.28], [-1.77, 3.07, 29.21], [1.76, 6.61, 29.5], [-0.24, 10.71, 52.04], [-1.47, 4.98, 51.24], [-1.46, 4.99, 48.8], [-2.69, 6.89, 47.96], [-2.7, 6.9, 45.51], [-0.39, 10.71, 44.67], [-0.34, 10.71, 42.22], [-1.57, 4.99, 41.38], [-1.52, 4.99, 38.93], [-2.75, 6.9, 38.09], [-2.75, 6.94, 35.64], [-0.42, 10.75, 34.83], [-0.4, 10.77, 32.39], [-1.77, 5.23, 31.18], [-0.23, 10.71, 53.59], [-0.24, 6.89, 52.04], [2.07, 6.89, 51.24], [2.08, 6.89, 48.8], [0.85, 8.8, 47.96], [0.84, 8.81, 45.51], [-0.39, 6.9, 44.67], [-0.34, 6.9, 42.22], [1.98, 6.9, 41.38], [2.02, 6.9, 38.93], [0.79, 8.81, 38.09], [0.77, 8.81, 35.65], [-0.43, 6.88, 34.84], [-0.47, 6.89, 32.42], [1.8, 6.81, 31.44], [-0.23, 6.89, 53.59], [-0.24, 3.08, 52.04], [-1.47, 8.8, 51.24], [-1.46, 8.8, 48.8], [0.85, 4.99, 47.96], [0.84, 4.99, 45.51], [-0.39, 3.08, 44.67], [-0.34, 3.08, 42.22], [-1.57, 8.81, 41.38], [-1.52, 8.81, 38.93], [0.79, 4.99, 38.09], [0.79, 4.97, 35.64], [-0.49, 3.1, 34.76], [-0.56, 3.16, 32.26], [1.83, 3.14, 31.81], [-0.23, 3.07, 53.59]], "largest_force_eV_per_A": 0.03}, "notes_on_the_results": {"warnings": ["The slab of InN carries a field, by which its levels are put 0.19 eV lower at the interface than in its middle. The values are less sure for that.", "r²SCAN all but closes InN's gap, so its edges are less sure.", "Alone, the slab of Ge has states deep in its gap, as a face that isn't fully reconstructed does. Its bare levels, the dipole and the work may therefore be far from a real surface's, and so may the line-up where the crystals hardly bond.", "In r²SCAN's narrower gaps the two crystals' bands overlap, so charge that passes between them may make the offsets too small."]}, "run_times": ["structure search with the learned potential PET-MAD and D3 (109 atoms): 178 s on 16 vCPUs (AMD EPYC).", "r²SCAN+rVV10 potentials and edges of a bulk crystal in our DFT code, 2 runs (2 to 4 atoms): 3 to 4 s each on 16 vCPUs (AMD EPYC).", "HSE06 band edges of a bulk crystal in our DFT code, 2 runs (2 to 4 atoms): 4 to 6 s each on 16 vCPUs (AMD EPYC).", "r²SCAN+rVV10 relaxation of a slab in our DFT code, 3 runs (45 to 109 atoms): 59 to 359 s each on 16 vCPUs (AMD EPYC).", "r²SCAN+rVV10 single point of a slab in our DFT code, 3 runs (45 to 109 atoms): 38 to 187 s each on 16 vCPUs (AMD EPYC)."]}